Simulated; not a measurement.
{"series": "Ordered monolayers: R–SH → RS* + ½ H₂; bare Pd(111); 3.81 molecules per nm²", "what_changes": "the tail", "about": "These values are gathered from the members' own records, and the series may have further members that aren't given here. A pair of members is compared in the methods that have both. The methods disagree on it if two put it in opposite orders, each by more than any stated margin, and it's otherwise too close to tell if one is within that margin. Signs are counted likewise. A percentage is null where the mean size is within the margin. Agreement between methods doesn't show that they're right.", "quantities": [{"quantity": "the energy of the equation, per molecule, in eV", "methods_and_checks": ["Plane-wave PAW DFT in VASP 6.6.1, at 0 K with no vibrations. rev-vdW-DF2 relaxed the structures, and r²SCAN+rVV10, optB88-vdW and BEEF-vdW are single points on those. These calculations missed our marks against measured monolayers, as their changes of work function are off by 69 to 87%, mostly too negative, and their energies are unchecked. A second, harder search of 55 random layers found a packing over 0.1 eV lower for 3 of them, by up to 0.3 eV (16%). It moved their changes of work function, which depend strongly on the packing, by about 0.14 eV (12%) on average, and by up to 1.6 eV."], "members": [{"member": "R = butyl", "rev-vdW-DF2": -1.91, "r²SCAN+rVV10": -2.1, "optB88-vdW": -1.96, "BEEF-vdW": -1.32}, {"member": "R = phenyl", "rev-vdW-DF2": -1.88, "r²SCAN+rVV10": -2.08, "optB88-vdW": -1.92, "BEEF-vdW": -1.17}, {"member": "R = octyl", "rev-vdW-DF2": -2.27, "r²SCAN+rVV10": -2.46, "optB88-vdW": -2.46, "BEEF-vdW": -1.62}, {"member": "R = 1H,1H,2H,2H-perfluorodecyl", "rev-vdW-DF2": -2.18, "r²SCAN+rVV10": -2.53, "optB88-vdW": -2.57, "BEEF-vdW": -1.9}, {"member": "R = dodecyl", "rev-vdW-DF2": -2.62, "r²SCAN+rVV10": -2.82, "optB88-vdW": -2.95, "BEEF-vdW": -1.92}], "agreement": {"margin": 0.1, "all methods": {"on_each_member's_sign": {"agree": 5, "disagree": 0}, "on_each_pair's_order": {"agree": 7, "disagree": 0, "too_close_to_tell": 3}}, "r²SCAN+rVV10 against rev-vdW-DF2": {"on_each_member's_sign": {"agree": 5, "disagree": 0}, "on_each_pair's_order": {"agree": 8, "disagree": 0, "too_close_to_tell": 2}, "mean_difference": -0.226, "mean_absolute_difference_as_percent_of_the_mean_size": 10.4, "mean_absolute_difference_in_changes_between_members_as_percent_of_their_mean_size": 17.9}, "optB88-vdW against rev-vdW-DF2": {"on_each_member's_sign": {"agree": 5, "disagree": 0}, "on_each_pair's_order": {"agree": 8, "disagree": 0, "too_close_to_tell": 2}, "mean_difference": -0.2, "mean_absolute_difference_as_percent_of_the_mean_size": 9.2, "mean_absolute_difference_in_changes_between_members_as_percent_of_their_mean_size": 53.3}, "BEEF-vdW against rev-vdW-DF2": {"on_each_member's_sign": {"agree": 5, "disagree": 0}, "on_each_pair's_order": {"agree": 7, "disagree": 0, "too_close_to_tell": 3}, "mean_difference": 0.586, "mean_absolute_difference_as_percent_of_the_mean_size": 27.0, "mean_absolute_difference_in_changes_between_members_as_percent_of_their_mean_size": 52.7}}}, {"quantity": "the change of work function, in eV", "methods_and_checks": ["Plane-wave PAW DFT in VASP 6.6.1, at 0 K with no vibrations. rev-vdW-DF2 relaxed the structures, and r²SCAN+rVV10, optB88-vdW and BEEF-vdW are single points on those. These calculations missed our marks against measured monolayers, as their changes of work function are off by 69 to 87%, mostly too negative, and their energies are unchecked. A second, harder search of 55 random layers found a packing over 0.1 eV lower for 3 of them, by up to 0.3 eV (16%). It moved their changes of work function, which depend strongly on the packing, by about 0.14 eV (12%) on average, and by up to 1.6 eV."], "members": [{"member": "R = butyl", "rev-vdW-DF2": -1.61, "r²SCAN+rVV10": -1.53, "optB88-vdW": -1.58, "BEEF-vdW": -1.41}, {"member": "R = phenyl", "rev-vdW-DF2": -1.65, "r²SCAN+rVV10": -1.56, "optB88-vdW": -1.6, "BEEF-vdW": -1.44}, {"member": "R = octyl", "rev-vdW-DF2": -1.61, "r²SCAN+rVV10": -1.52, "optB88-vdW": -1.59, "BEEF-vdW": -1.42}, {"member": "R = 1H,1H,2H,2H-perfluorodecyl", "rev-vdW-DF2": 0.1, "r²SCAN+rVV10": 0.2, "optB88-vdW": 0.15, "BEEF-vdW": 0.33}, {"member": "R = dodecyl", "rev-vdW-DF2": -1.61, "r²SCAN+rVV10": -1.53, "optB88-vdW": -1.57, "BEEF-vdW": -1.42}], "agreement": {"margin": 0.3, "all methods": {"on_each_member's_sign": {"agree": 4, "disagree": 0, "too_close_to_tell": 1}, "on_each_pair's_order": {"agree": 4, "disagree": 0, "too_close_to_tell": 6}}, "r²SCAN+rVV10 against rev-vdW-DF2": {"on_each_member's_sign": {"agree": 4, "disagree": 0, "too_close_to_tell": 1}, "on_each_pair's_order": {"agree": 4, "disagree": 0, "too_close_to_tell": 6}, "mean_difference": 0.088, "mean_absolute_difference_as_percent_of_the_mean_size": 6.7, "mean_absolute_difference_in_changes_between_members_as_percent_of_their_mean_size": 1.4}, "optB88-vdW against rev-vdW-DF2": {"on_each_member's_sign": {"agree": 4, "disagree": 0, "too_close_to_tell": 1}, "on_each_pair's_order": {"agree": 4, "disagree": 0, "too_close_to_tell": 6}, "mean_difference": 0.038, "mean_absolute_difference_as_percent_of_the_mean_size": 2.9, "mean_absolute_difference_in_changes_between_members_as_percent_of_their_mean_size": 2.3}, "BEEF-vdW against rev-vdW-DF2": {"on_each_member's_sign": {"agree": 4, "disagree": 0, "too_close_to_tell": 1}, "on_each_pair's_order": {"agree": 4, "disagree": 0, "too_close_to_tell": 6}, "mean_difference": 0.204, "mean_absolute_difference_as_percent_of_the_mean_size": 15.5, "mean_absolute_difference_in_changes_between_members_as_percent_of_their_mean_size": 2.9}}}]}